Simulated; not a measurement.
{"formula": "La2Pd4Ga5", "space_group": "Fmmm", "property": "orbital make-up of the electronic states", "method": {"name": "r²SCAN, with Löwdin's projections of the states", "program": "our DFT code", "known_error": "In our tests on 61 crystals, our DFT code and VASP agreed within 0.05 eV on a centre and 1 point on a share nine times in ten, but another choice of orbitals often changes a share by 10 to 60% of itself, and typically moves a centre by 0.1 eV, or by 0.3 for an early metal's d and 0.7 for a metal's p."}, "notes": ["Our DFT code projects the states on free atoms' orbitals, made orthogonal by Löwdin's method, and our own script averages over energy, so counts and shares are approximate.", "A shell's centre is the mean energy of the middle 80% of its filled states, over all its element's atoms, and its marks are the means around their 10% and 90% points. Its count includes its share of the bonds, so a formally empty shell has one too.", "Energies are from the Fermi level, and states are counted down to −12 eV, or −17 for La 5d, Ga 4s and Ga 4p. A shell may have gaps between its marks, so its centre is a mean and needn't be a level. Weight in a distant band can pull a mark far out, and the centre too.", "Densities of states are of both spins, and are converged to about 5%, except beside narrow peaks and in dips. Those at the Fermi level are averaged over about 0.1 eV, so beside a steep edge they take in its tail.", "The rest of the states lies in shells that aren't named, such as most elements' outer s, or in no orbital, as between the atoms. Most metals' empty p shells aren't projected on, so their neighbours' counts and shares take in part of that weight.", "The d shell of La is wide enough to take in part of the neighbours' states, so its weight in the filled states and at the Fermi level can be too high.", "The f shell of La is empty in the free atom, so its count is mixed in from other states, and its weight in the filled states and at the Fermi level depends much on the projection."], "structure": {"cell": {"a": 5.496, "b": 9.46, "c": 16.294}, "sites": [["La", "8i", 0, 0, 0.3698], ["Pd", "16m", 0, 0.1581, 0.1315], ["Ga", "4a", 0, 0, 0], ["Ga", "8e", 0.25, 0.25, 0], ["Ga", "8f", 0.25, 0.25, 0.25]], "relaxed_in": "r²SCAN", "starting_structure": "a guess, made by putting other elements into a known structure and scaling its cell"}, "values": {"filled_shells": {"La 5d": {"electrons_per_atom": 2.1, "centre_eV": -2.41, "lower_mark_eV": -6.5, "upper_mark_eV": -0.4}, "La 4f": {"electrons_per_atom": 0.2, "centre_eV": -2.04, "lower_mark_eV": -4.8, "upper_mark_eV": -0.2}, "Pd 4d": {"electrons_per_atom": 9.2, "centre_eV": -3.42, "lower_mark_eV": -4.8, "upper_mark_eV": -2.0}, "Ga 4s": {"electrons_per_atom": 1.1, "centre_eV": -6.75, "lower_mark_eV": -9.3, "upper_mark_eV": -2.0}, "Ga 4p": {"electrons_per_atom": 2.1, "centre_eV": -3.11, "lower_mark_eV": -7.4, "upper_mark_eV": -0.5}}, "states_at_the_fermi_level_per_eV_per_atom": 0.34, "mean_states_per_eV_per_atom_in_ranges_from_the_fermi_level": {"−1.5 to 0 eV": 0.49, "−0.3 to 0 eV": 0.39, "0 to 0.3 eV": 0.35, "0 to 1.5 eV": 0.39}, "shares_at_the_fermi_level_percent": {"Ga 4p": 42, "La 5d": 26, "Pd 4d": 16, "Ga 4s": 4, "La 4f": 4, "the rest": 8}, "states_at_the_fermi_level_per_eV_per_atom_of_its_element": {"La 5d": 0.47, "La 4f": 0.071, "Pd 4d": 0.15, "Ga 4s": 0.032, "Ga 4p": 0.31}}, "ground_state": {"method": "r²SCAN", "program": "our DFT code", "energy_above_hull_meV_per_atom": 42, "magnetic_order": "none"}, "notes_on_the_results": {"notes": ["Within 1.5 eV of the Fermi level the density of states, per eV and atom and averaged over about 0.1 eV, is highest (0.63) at −0.85 eV. Within 1.5 eV of the Fermi level it is lowest (0.31) at +0.70 eV."]}, "run_times": {"this_property": ["Our DFT code, r²SCAN single point with density of states (11 atoms, 8×8×8 k-mesh, 15×15×15 k-mesh for the density of states): 96 s on 16 vCPUs (Intel Xeon)."]}}